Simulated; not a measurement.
{"material": "amorphous La₄₂Si₄₀Y₁₀Ti₈ oxide", "family": "silicate, aluminate and oxynitride glasses", "design": {"Al": 0, "Mg": 0, "Sr": 0, "La": 42, "Y": 10, "Sc": 0, "Ta": 0, "Ti": 8, "nitrogen": 0}, "nominal_atomic_percent": {"La": 15.33, "Si": 14.6, "Y": 3.65, "Ti": 2.92, "O": 63.5}, "method": "One small cell of this glass, which a learned potential quenched from the melt. r²SCAN in the DFT code relaxed the atoms without spin, in a cell whose volume the potential had set, and HSE06 was run on the result. A gap lies between a cell's highest filled and lowest empty levels at Γ, so tail and defect states count. The formation energy is from the elements' crystals and O₂ and N₂ molecules, with no correction. The quench is many orders of magnitude faster than any real melt's, and the glass has no hydrogen or pores, so a deposited film may be denser or lighter. This composition may crystallise or unmix when it is really melted.", "check_against_measurements": "None of these values has been checked against measurements.", "atoms_in_the_cell": {"La": 13, "O": 52, "Si": 12, "Ti": 2, "Y": 3}, "shows_crystalline_order": false, "formation_energy_ev_per_atom": -3.408, "r2scan_gap_ev": 3.908, "hse06_gap_ev": 5.16, "relaxation": {"converged": true, "steps": 7, "energy_change_ev": -0.123, "largest_force_left_ev_per_angstrom": 0.053}, "structure_from_the_learned_potential": {"cubic_cell_side_angstrom": 10.634, "positions_angstrom": {"La": [[3.128, 1.569, 8.617], [5.494, 8.086, 7.342], [6.067, 6.594, 2.603], [9.66, 1.592, 10.258], [5.019, 3.832, 6.059], [0.309, 9.299, 1.734], [9.447, 7.175, 9.361], [2.591, 6.396, 1.047], [5.156, 2.676, 2.256], [10.345, 3.623, 7.029], [9.552, 1.795, 3.5], [4.185, 9.748, 1.077], [7.872, 0.767, 6.665]], "O": [[0.248, 7.194, 0.808], [5.101, 1.918, 4.562], [2.145, 9.479, 10.471], [7.52, 9.396, 8.276], [4.634, 7.466, 1.092], [2.29, 8.491, 5.269], [7.451, 8.67, 2.835], [3.235, 1.266, 1.983], [2.268, 5.285, 9.41], [1.304, 5.569, 3.534], [5.903, 2.233, 7.78], [7.524, 7.441, 5.466], [1.188, 0.326, 3.594], [10.469, 1.687, 5.696], [9.109, 4.569, 3.932], [7.205, 9.233, 0.323], [1.337, 0.022, 8.179], [3.308, 3.658, 7.705], [3.124, 0.749, 6.286], [4.119, 6.136, 7.511], [3.16, 4.098, 4.879], [5.732, 10.102, 6.154], [2.418, 8.309, 2.575], [0.813, 8.041, 8.514], [9.615, 6.181, 6.699], [3.43, 4.512, 2.297], [9.093, 2.087, 8.078], [1.464, 2.917, 3.238], [6.216, 4.528, 1.293], [4.912, 2.197, 10.264], [1.546, 5.438, 6.85], [8.514, 10.469, 4.547], [6.325, 4.529, 3.941], [10.144, 8.854, 5.764], [10.243, 4.919, 9.152], [7.33, 6.691, 7.976], [10.238, 9.802, 10.043], [9.907, 7.587, 3.497], [8.835, 0.106, 1.786], [7.801, 2.566, 4.968], [7.257, 3.549, 9.765], [0.621, 1.278, 1.373], [6.14, 0.312, 1.974], [4.08, 9.801, 3.779], [8.352, 5.761, 0.602], [0.899, 4.505, 0.835], [7.543, 4.816, 6.14], [5.146, 9.746, 9.337], [4.385, 7.201, 4.137], [7.152, 0.933, 9.706], [8.654, 3.229, 1.326], [1.109, 2.837, 9.286]], "Si": [[2.359, 4.304, 3.524], [0.936, 4.351, 9.877], [7.734, 4.139, 4.626], [3.286, 8.369, 3.975], [2.816, 5.22, 7.82], [7.414, 9.96, 1.827], [6.747, 9.964, 9.557], [7.641, 4.283, 0.571], [1.745, 1.455, 2.524], [8.03, 6.331, 6.582], [6.252, 2.311, 9.361], [1.024, 9.456, 9.251]], "Ti": [[8.744, 8.652, 4.52], [4.501, 0.347, 5.167]], "Y": [[0.689, 6.932, 5.433], [1.066, 10.503, 5.872], [10.064, 5.601, 2.145]]}}, "structure_relaxed_by_dft": {"cubic_cell_side_angstrom": 10.634, "positions_angstrom": {"La": [[3.133, 1.568, 8.647], [5.49, 8.106, 7.439], [6.055, 6.587, 2.609], [9.638, 1.585, 10.263], [5.017, 3.776, 6.073], [0.315, 9.307, 1.736], [9.452, 7.207, 9.372], [2.621, 6.383, 1.021], [5.169, 2.666, 2.262], [10.27, 3.622, 7.004], [9.534, 1.781, 3.493], [4.185, 9.75, 1.081], [7.895, 0.718, 6.664]], "O": [[0.236, 7.205, 0.805], [5.19, 1.858, 4.601], [2.193, 9.522, 10.389], [7.586, 9.412, 8.302], [4.662, 7.482, 1.078], [2.243, 8.511, 5.194], [7.453, 8.643, 2.824], [3.236, 1.278, 1.981], [2.231, 5.3, 9.399], [1.335, 5.583, 3.544], [5.894, 2.193, 7.808], [7.511, 7.466, 5.471], [1.193, 0.355, 3.584], [10.458, 1.653, 5.692], [9.09, 4.592, 3.95], [7.263, 9.224, 0.321], [1.303, 0.053, 8.16], [3.326, 3.671, 7.719], [3.189, 0.747, 6.318], [4.045, 6.19, 7.516], [3.196, 4.054, 4.849], [5.765, 10.063, 6.186], [2.44, 8.36, 2.502], [0.814, 8.06, 8.475], [9.593, 6.207, 6.701], [3.439, 4.515, 2.28], [9.097, 2.055, 8.081], [1.45, 2.944, 3.215], [6.178, 4.53, 1.264], [4.912, 2.172, 10.284], [1.513, 5.384, 6.833], [8.494, 10.458, 4.496], [6.315, 4.446, 3.928], [10.097, 8.886, 5.796], [10.208, 4.919, 9.143], [7.305, 6.699, 7.976], [10.253, 9.781, 10.042], [9.929, 7.605, 3.531], [8.857, 0.09, 1.786], [7.86, 2.585, 5.055], [7.258, 3.536, 9.77], [0.623, 1.296, 1.348], [6.168, 0.315, 1.967], [4.096, 9.8, 3.795], [8.358, 5.735, 0.628], [0.865, 4.507, 0.825], [7.489, 4.852, 6.139], [5.198, 9.736, 9.355], [4.32, 7.174, 4.059], [7.167, 0.936, 9.756], [8.586, 3.198, 1.361], [1.088, 2.85, 9.273]], "Si": [[2.378, 4.31, 3.514], [0.906, 4.363, 9.865], [7.721, 4.137, 4.649], [3.27, 8.381, 3.929], [2.786, 5.223, 7.808], [7.433, 9.945, 1.835], [6.794, 9.97, 9.579], [7.618, 4.276, 0.582], [1.739, 1.481, 2.506], [8.008, 6.353, 6.575], [6.252, 2.297, 9.384], [1.027, 9.472, 9.218]], "Ti": [[8.746, 8.654, 4.534], [4.551, 0.313, 5.189]], "Y": [[0.691, 6.95, 5.464], [1.095, 10.524, 5.861], [10.066, 5.622, 2.155]]}}, "run_times": ["a learned potential's quench at 7 K/ps in LAMMPS, 4 melts to a run, 4 runs (400 to 403 atoms): 3,782 to 3,947 s each on 4 vCPUs (AMD EPYC).", "a learned potential's quench of 6 small cells in LAMMPS (82 atoms): 240 s on 4 vCPUs (AMD EPYC).", "r²SCAN relaxation, 6 runs (77 to 82 atoms): 48 to 94 s each on 16 vCPUs (AMD EPYC, Intel Xeon).", "r²SCAN single point, 6 runs (77 to 82 atoms): 7 to 20 s each on 16 vCPUs (AMD EPYC, Intel Xeon).", "HSE06 single point, 6 runs (77 to 82 atoms): 16 to 28 s each on 16 vCPUs (AMD EPYC, Intel Xeon)."]}